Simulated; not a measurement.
{"formula": "Sr6AlIr2O12", "space_group": "C2/m", "property": "Bader charges", "method": {"name": "r²SCAN, with Bader's analysis of the density", "program": "our DFT code", "known_error": "In our tests on over 100 crystals, our DFT code's and VASP's mean charges of an element differed by 0.01 e in the median, and by about 0.3 e at most, in perchlorates, where our DFT code's match a calculation with all the electrons."}, "notes": ["Sites are numbered by element in the order of the structure's list, and are given only where an element's atoms differ by 0.05 e or more.", "A Bader charge is not an oxidation state: in a salt it's usually smaller, and in an alloy it also counts how the atoms share the space.", "Our own script averages the atoms' charges, and gives any maximum of the density on a bond between two like atoms of a non-metal or metalloid to those atoms.", "Electrons between the atoms, as in an electride, count as an atom's unless the density has a maximum there.", "The values leave out spin–orbit coupling.", "The remaining notes are on the crystal's structure and ground state.", "Without a U, r²SCAN can turn an insulating oxide or halide with moments into a metal.", "The magnetic orders were compared without spin–orbit coupling, which is strong on Ir, and can change which is lowest.", "r²SCAN can give a metal moments that are too large, or that the real one lacks, and can choose the wrong order."], "caution": "The crystal's structure or ground state is in some doubt; see the notes after the results.", "structure": {"cell": {"a": 16.41, "b": 5.459, "c": 6.862, "beta": 113.42}, "sites": [["Sr", "4i", 0.1132, 0, 0.7031], ["Sr", "4i", 0.2107, 0, 0.2906], ["Sr", "4i", 0.4521, 0, 0.7124], ["Al", "2a", 0, 0, 0], ["Ir", "4i", 0.3342, 0, 1.0003], ["O", "4e", 0.25, 0.25, 0], ["O", "4i", 0.0512, 0, 0.309], ["O", "4i", 0.2813, 0, 0.6766], ["O", "4i", 0.3892, 0, 0.3226], ["O", "8j", 0.082, 0.2469, -0.0001]], "relaxed_in": "r²SCAN", "starting_structure": "a guess, made by putting other elements into another crystal's structure, and relaxing or resizing it with learned potentials"}, "values": {"mean_charges_e": {"Sr": 1.59, "Al": 2.59, "Ir": 1.88, "O": -1.33}, "charges_of_unlike_sites_e": {"O1": -1.13, "O2": -1.56, "O3": -1.31, "O4": -1.3, "O5": -1.33}, "mean_basin_volumes_Å3": {"Sr": 16.2, "Al": 3.2, "Ir": 11.1, "O": 13.3}}, "ground_state": {"method": "r²SCAN", "program": "our DFT code", "energy_above_hull_meV_per_atom": 0, "magnetic_order": "ferromagnetic", "kind_of_order_is_decided_in_this_method": false}, "notes_on_the_results": {"notes": ["The remaining notes are on the crystal's structure and ground state.", "The magnetic order is undecided, since the lowest states are too close to rank with confidence.", "Spin–orbit coupling takes the ground state's density of states at the Fermi level from 0.06 to 0.16 per eV per atom."]}, "run_times": {"this_property": ["Our DFT code, r²SCAN single point with Bader charges (21 atoms, 360 k-points, spin-polarised): 60 s on 16 vCPUs (AMD EPYC)."]}}